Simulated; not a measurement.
{"material": "amorphous Al₆₃Si₂₃Sr₁₄ oxide", "family": "silicate, aluminate and oxynitride glasses", "design": {"Al": 63, "Mg": 0, "Sr": 14, "La": 0, "Y": 0, "Sc": 0, "Ta": 0, "Ti": 0, "nitrogen": 0}, "nominal_atomic_percent": {"Al": 24.75, "Si": 9.04, "Sr": 5.5, "O": 60.71}, "method": "One small cell of this glass, which a learned potential quenched from the melt. r²SCAN in the DFT code relaxed the atoms without spin, in a cell whose volume the potential had set, and HSE06 was run on the result. A gap lies between a cell's highest filled and lowest empty levels at Γ, so tail and defect states count. The formation energy is from the elements' crystals and O₂ and N₂ molecules, with no correction. The quench is many orders of magnitude faster than any real melt's, and the glass has no hydrogen or pores, so a deposited film may be denser or lighter. This composition may crystallise or unmix when it is really melted.", "check_against_measurements": "None of these values has been checked against measurements.", "atoms_in_the_cell": {"Al": 20, "O": 48, "Si": 7, "Sr": 4}, "shows_crystalline_order": false, "formation_energy_ev_per_atom": -3.133, "r2scan_gap_ev": 3.801, "hse06_gap_ev": 4.852, "relaxation": {"converged": true, "steps": 8, "energy_change_ev": -0.081, "largest_force_left_ev_per_angstrom": 0.021}, "structure_from_the_learned_potential": {"cubic_cell_side_angstrom": 10.117, "positions_angstrom": {"Al": [[7.794, 6.094, 9.73], [1.795, 8.265, 3.939], [10.049, 4.375, 6.098], [9.829, 0.689, 4.184], [5.557, 8.425, 0.125], [5.819, 1.788, 6.393], [2.003, 0.232, 9.701], [5.453, 4.279, 0.541], [4.662, 8.364, 3.311], [3.212, 5.474, 2.848], [8.802, 1.644, 6.956], [7.666, 8.133, 1.937], [0.346, 6.818, 8.274], [0.324, 9.686, 1.544], [0.571, 5.24, 0.747], [7.525, 4.269, 5.184], [9.935, 2.366, 10.069], [0.807, 9.379, 6.8], [8.147, 4.046, 1.902], [5.235, 6.196, 5.396]], "O": [[0.826, 9.662, 3.238], [9.528, 5.17, 2.137], [5.014, 2.174, 3.21], [6.898, 5.839, 5.519], [4.667, 4.508, 2.107], [8.691, 2.613, 1.172], [3.234, 7.262, 3.3], [1.434, 3.598, 5.718], [8.192, 7.103, 3.242], [2.067, 6.099, 1.255], [0.888, 3.783, 10.026], [4.43, 5.959, 6.947], [1.896, 9.888, 8.058], [6.921, 5.777, 8.273], [1.621, 8.79, 0.62], [5.981, 3.241, 5.323], [5.245, 7.911, 4.933], [9.96, 0.552, 6.006], [4.621, 5.174, 9.399], [6.003, 8.697, 2.206], [1.986, 4.276, 3.198], [1.922, 8.727, 5.603], [7.143, 4.854, 0.715], [2.691, 1.925, 4.265], [0.742, 0.973, 0.562], [0.686, 6.949, 3.7], [4.456, 5.004, 4.314], [3.994, 7.823, 0.677], [9.576, 6.24, 9.772], [8.635, 3.295, 6.236], [0.47, 5.393, 7.338], [2.031, 6.931, 8.946], [7.101, 7.497, 0.372], [4.935, 1.896, 7.917], [9.211, 5.084, 4.687], [5.613, 2.573, 0.287], [8.801, 9.287, 1.355], [3.39, 1.211, 9.895], [4.734, 0.765, 5.452], [0.175, 2.328, 3.76], [7.045, 3.96, 3.309], [3.754, 9.857, 3.279], [8.217, 0.155, 3.897], [7.257, 0.876, 6.707], [9.806, 8.162, 7.388], [5.734, 0.037, 9.875], [5.28, 7.77, 8.565], [9.448, 1.896, 8.501]], "Si": [[5.372, 3.748, 3.64], [9.469, 6.157, 3.496], [4.033, 1.117, 4.036], [5.346, 6.163, 8.291], [2.501, 7.403, 0.321], [4.935, 1.415, 9.481], [1.56, 3.067, 4.168]], "Sr": [[7.009, 1.001, 1.918], [3.946, 9.01, 6.908], [7.696, 8.612, 5.572], [2.564, 4.234, 8.035]]}}, "structure_relaxed_by_dft": {"cubic_cell_side_angstrom": 10.117, "positions_angstrom": {"Al": [[7.8, 6.099, 9.729], [1.794, 8.277, 3.938], [10.04, 4.391, 6.103], [9.799, 0.682, 4.187], [5.558, 8.431, 0.093], [5.835, 1.799, 6.402], [1.988, 0.229, 9.704], [5.454, 4.282, 0.524], [4.666, 8.38, 3.324], [3.205, 5.47, 2.839], [8.824, 1.648, 6.968], [7.656, 8.134, 1.936], [0.335, 6.829, 8.275], [0.306, 9.666, 1.548], [0.578, 5.235, 0.742], [7.528, 4.267, 5.177], [9.952, 2.369, 10.076], [0.804, 9.379, 6.802], [8.145, 4.032, 1.887], [5.249, 6.191, 5.389]], "O": [[0.794, 9.648, 3.249], [9.535, 5.151, 2.133], [4.938, 2.212, 3.226], [6.908, 5.842, 5.499], [4.693, 4.541, 2.098], [8.684, 2.592, 1.165], [3.238, 7.268, 3.293], [1.424, 3.626, 5.714], [8.2, 7.107, 3.226], [2.079, 6.087, 1.256], [0.908, 3.781, 10.036], [4.464, 5.935, 6.941], [1.897, 9.881, 8.06], [6.946, 5.787, 8.263], [1.606, 8.769, 0.623], [5.982, 3.253, 5.326], [5.242, 7.906, 4.937], [9.939, 0.529, 5.998], [4.64, 5.191, 9.387], [5.997, 8.706, 2.211], [2.032, 4.218, 3.195], [1.928, 8.714, 5.608], [7.153, 4.841, 0.695], [2.653, 1.863, 4.387], [0.734, 0.96, 0.577], [0.691, 6.948, 3.695], [4.438, 5.005, 4.321], [3.99, 7.824, 0.631], [9.581, 6.248, 9.785], [8.64, 3.294, 6.224], [0.444, 5.385, 7.366], [2.015, 6.918, 8.944], [7.082, 7.489, 0.373], [4.932, 1.89, 7.918], [9.215, 5.098, 4.682], [5.594, 2.576, 0.279], [8.779, 9.291, 1.344], [3.39, 1.18, 9.902], [4.795, 0.75, 5.439], [0.183, 2.313, 3.76], [7.041, 3.939, 3.298], [3.748, 9.866, 3.292], [8.183, 0.178, 3.888], [7.273, 0.9, 6.743], [9.797, 8.164, 7.386], [5.738, 0.042, 9.863], [5.292, 7.777, 8.53], [9.543, 1.925, 8.477]], "Si": [[5.362, 3.765, 3.641], [9.473, 6.159, 3.482], [4.019, 1.122, 4.07], [5.372, 6.169, 8.274], [2.497, 7.395, 0.31], [4.927, 1.41, 9.48], [1.561, 3.04, 4.19]], "Sr": [[6.989, 0.99, 1.924], [3.94, 9.04, 6.912], [7.684, 8.668, 5.628], [2.573, 4.276, 8.005]]}}, "run_times": ["a learned potential's quench at 7 K/ps in LAMMPS, 4 melts to a run, 4 runs (397 to 402 atoms): 3,477 to 3,517 s each on 4 vCPUs (AMD EPYC).", "a learned potential's quench of 6 small cells in LAMMPS (79 atoms): 231 s on 4 vCPUs (AMD EPYC).", "r²SCAN relaxation, 6 runs (79 to 82 atoms): 19 to 136 s each on 16 vCPUs (AMD EPYC, Intel Xeon).", "r²SCAN single point, 6 runs (79 to 82 atoms): 5 to 24 s each on 16 vCPUs (AMD EPYC, Intel Xeon).", "HSE06 single point, 6 runs (79 to 82 atoms): 10 to 67 s each on 16 vCPUs (AMD EPYC, Intel Xeon)."]}